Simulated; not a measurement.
{"formula": "Hf2Ta3Ir", "space_group": "P6_3/mmc", "property": "Bader charges", "method": {"name": "r²SCAN, with Bader's analysis of the density", "program": "our DFT code", "known_error": "In our tests on over 100 crystals, our DFT code's and VASP's mean charges of an element differed by 0.01 e in the median, and by about 0.3 e at most, in perchlorates, where our DFT code's match a calculation with all the electrons."}, "notes": ["A Bader charge is not an oxidation state: in a salt it's usually smaller, and in an alloy it also counts how the atoms share the space.", "Our own script averages the atoms' charges, and gives any maximum of the density on a bond between two like atoms of a non-metal or metalloid to those atoms.", "Electrons between the atoms, as in an electride, count as an atom's unless the density has a maximum there.", "The values leave out spin–orbit coupling."], "structure": {"cell": {"a": 5.529, "c": 8.601}, "sites": [["Hf", "4f", "1/3", "2/3", 0.0594], ["Ta", "6h", 0.831, 0.662, 0.25], ["Ir", "2a", 0, 0, 0]], "relaxed_in": "r²SCAN", "starting_structure": "a guess, made by putting other elements into another crystal's structure, and relaxing or resizing it with learned potentials"}, "values": {"mean_charges_e": {"Hf": 1.34, "Ta": -0.09, "Ir": -2.4}, "mean_basin_volumes_Å3": {"Hf": 15.6, "Ta": 19.1, "Ir": 25.3}}, "ground_state": {"method": "r²SCAN", "program": "our DFT code", "energy_above_hull_meV_per_atom": 0, "magnetic_order": "none"}, "run_times": {"this_property": ["Our DFT code, r²SCAN single point with Bader charges (12 atoms, 486 k-points): 45 s on 4 vCPUs (AMD EPYC)."]}}